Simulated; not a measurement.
{"property": "local vibrational modes of a defect", "host": "wurtzite BeO", "formula": "BeO", "defect": "B on a site of Be paired with F on a site of O", "symbol": "B_Be–F_O", "charge": "-1", "space_group_of_the_host": "P6_3mc", "series": ["Local modes of B on a site of Be paired with another defect, in wurtzite BeO", "Local modes of B_Be–F_O in wurtzite BeO, by charge", "Local modes of B_Be–F_O(-1) across hosts"], "method": "Every value is calculated by DFT, and not measured, in the plane-wave PAW program VASP 6.6.1, and is in the meta-GGA r²SCAN unless it's under another method's name. The cell has 104 sites, on the lattice of r²SCAN in our DFT code, with one mean-value k-point, a cutoff of 500 eV and the PAW files B_GW, Be, F_GW_new and O_GW_new. Its charge has a uniform background, and its forces no correction for that. Each run began with a rough one in PBEsol, from neutral atoms, whose mismatch in charge can set off a BRMIX warning there. The form and spin that it starts from were the lowest at this charge in HSE06, in a search of many sites, shapes and spins in our DFT code, on an earlier build, in which this charge is stable for some Fermi levels. That leaves out states whose carrier spreads into the host's bands. Such a search misses a lower form in about 4% of cases. r²SCAN relaxed that start, and moved each light atom (B#1 and F#2) by ±0.02 Å along three axes. The other force constants began as the perfect supercell's in r²SCAN, with guessed springs for new bonds. Those that a local mode needs were then calculated, by further moves along it, until at least 95% of it lay along calculated moves. That analysis is by our own code. To compare methods, the screened hybrid HSE06 and the GGAs PBEsol and RPBE were each set to relax the defect in that cell, and to move one light atom there along its stiffest axis. All keep that one lattice. Each method's own would change its values. There is no dispersion term, spin–orbit coupling, temperature or zero-point expansion of the lattice.", "lab_check": "For modes of heavier atoms, r²SCAN passed a check against 45 measured lines in semiconductors, with none in an oxide. It found no mode for one. Its harmonic values of the rest were 2.0% off on average and 9% at worst, and its changes between defects in one host were 8% off, with the right sign in 269 of the 270 that were over 3%. HSE06 was about 2% off, and PBEsol and RPBE 3 to 4% too low. Over both H and heavier atoms, 45 isotope shifts were 4.6% off. Most of the measured lines were read in abstracts, reviews and tables, and no mode in a gap of the host's bands was among them.", "known_error": "In 95 defects in oxides, nitrides and other crystals with wide gaps, a cell of about twice this size changed local modes by 0.5% on average and 2.6% at most, but for one that relaxed otherwise. A 2×2×2 k-mesh changed those of about 120 defects by 0.2% on average and 3% at most. Harder PAW files at 950 eV changed 115 defects' modes by 0.5% on average and 7% at most. Moving every atom changed three defects' by at most 0.2%. A mode near a band's edge can count as local in one cell and not in another, and one can be missed if it's weakly localised, above all in a gap, or if it lies mostly on a displaced neighbour. Under 1,000 cm⁻¹ HSE06's values, which come from its forces, are now and then rough. ", "definitions": "A local mode here lies outside the perfect crystal's phonon bands (over 1% above their top, or in a gap and 2.5% clear of them), and has at least 30% of its kinetic energy on the light atoms and their neighbours. The defect's other atoms may have modes of their own, which are given apart, and only where they were calculated and lie over 2% above the bands. The point group is that of the atoms within about 3 Å of the defect, to 0.05 Å. Modes that it makes degenerate are given as one, at their mean, since the cell's shape and its k-points can split them, and can lower the point group too. Wavenumbers are harmonic unless they're called anharmonic, and are for each element's commonest isotope. Whether a mode shows in infrared absorption or Raman scattering isn't calculated. A light atom's force constants and own wavenumbers are with every other atom held, along its three principal axes, and aren't lines of a spectrum. Its quartiles are those of the wavenumbers among which its kinetic energy along that axis is shared once all atoms move. Inside the host's bands these are rough, since they rest mostly on the perfect crystal's force constants, and are no sharp lines. A small v is a vacancy.", "notes": ["In the search this charge was stable over less than 0.15 eV of Fermi levels in HSE06, so it may not occur in equilibrium."], "structure_in_r²SCAN": {"shape": "One B lies 0.69 Å from a 4-fold site of Be, with 2 O at 1.54 to 1.55 Å and 2 Be at 1.82 to 2.03 Å. One F lies 0.69 Å from a 4-fold site of O, with 3 Be at 1.58 to 1.79 Å. Those two atoms are 2.37 Å apart. Of the host's other atoms, these have drawn together: Be–Be from 2.69 to 2.19 Å. Of the host's other atoms, these have drawn apart: Be–O from 1.64 to 2.23 Å.", "point_group": "C1", "atoms_Å": {"B#1": "0.000 0.000 0.000", "F#2": "2.027 0.359 -1.175", "O#3": "-1.321 0.095 -0.793", "O#4": "-0.030 -0.593 1.429", "Be#5": "1.527 0.176 -2.658", "Be#6": "2.931 -0.643 -0.318", "Be#7": "1.060 1.474 -0.154", "Be#8": "-1.117 1.675 -0.229"}, "largest_force_left_eV/Å": 0.006}, "electrons_in_r²SCAN": {"net_spin_μB": 1, "moments_in_the_atoms'_spheres_μB": {"B#1": 0.4}, "least_gap_within_one_spin_at_the_k_point_eV": 3.29, "energies_of_other_net_spins_above_it_unrelaxed_eV": {"3 μB": 5.06}}, "top_of_the_host's_phonon_bands_in_r²SCAN": "1090 cm⁻¹, from the force constants of a perfect cell of 224 sites. Those lack the long-range field of the longest longitudinal optical waves, which may lie higher, or in a gap. Without that field a gap among the optical bands can also close, and a mode in it then isn't listed.", "local_modes": "In r²SCAN none was found about B#1 and F#2, whose motion is shared among the host's own modes, or only weakly localised.", "light_atoms_in_r²SCAN": [{"atom": "B#1", "neighbours_Å": {"O#3": 1.544, "O#4": 1.548, "Be#7": 1.822, "Be#8": 2.026}, "principal_axes": [{"axis": "-0.74 -0.62 0.26", "force_constant_eV/Å²": 30.8, "own_wavenumber_cm⁻¹": 872, "quartiles_cm⁻¹": [600, 990, 1040]}, {"axis": "0.45 -0.18 0.87", "force_constant_eV/Å²": 16.6, "own_wavenumber_cm⁻¹": 640, "quartiles_cm⁻¹": [360, 640, 770]}, {"axis": "-0.49 0.77 0.41", "force_constant_eV/Å²": 11.7, "own_wavenumber_cm⁻¹": 537, "quartiles_cm⁻¹": [430, 540, 590]}]}, {"atom": "F#2", "neighbours_Å": {"Be#5": 1.575, "Be#6": 1.599, "Be#7": 1.795}, "principal_axes": [{"axis": "-0.63 0.25 -0.74", "force_constant_eV/Å²": 17.6, "own_wavenumber_cm⁻¹": 502, "quartiles_cm⁻¹": [250, 460, 610]}, {"axis": "-0.71 0.19 0.67", "force_constant_eV/Å²": 14.5, "own_wavenumber_cm⁻¹": 455, "quartiles_cm⁻¹": [280, 380, 550]}, {"axis": "-0.31 -0.95 -0.06", "force_constant_eV/Å²": 8.07, "own_wavenumber_cm⁻¹": 340, "quartiles_cm⁻¹": [210, 220, 350]}]}], "own_wavenumber_of_B#1_along_its_stiffest_axis": {"by_method_cm⁻¹": {"r²SCAN": 872, "HSE06": 884, "PBEsol": 851, "RPBE": 862}, "methods'_range_as_%_of_their_mean": 3.8}, "bonds_by_method_Å": {"mean from B#1 to O#3 and O#4": {"r²SCAN": 1.546, "HSE06": 1.533, "PBEsol": 1.534, "RPBE": 1.541}, "mean from F#2 to Be#5 and Be#6": {"r²SCAN": 1.587, "HSE06": 1.583, "PBEsol": 1.587, "RPBE": 1.588}}, "host_crystal": {"primitive_cell_Å": ["2.6907 0.0000 0.0000", "-1.3454 2.3303 0.0000", "0.0000 0.0000 4.3706"], "supercell_matrices": {"104 sites": [[-1, -4, 0], [-3, 1, 0], [-1, -2, -2]]}}, "run_times": ["r²SCAN relaxation, force constants and local modes, in VASP, in the small cell (104 atoms): 4,226 s on 16 vCPUs (AMD EPYC).", "HSE06 relaxation and displacements, in VASP, in the small cell (104 atoms): 2,512 s on 32 vCPUs (Intel Xeon).", "PBEsol relaxation and displacements, in VASP, in the small cell (104 atoms): 512 s on 16 vCPUs (AMD EPYC).", "RPBE relaxation and displacements, in VASP, in the small cell (104 atoms): 492 s on 16 vCPUs (AMD EPYC).", "r²SCAN single point at another spin, in VASP, in the small cell (104 atoms): 104 s on 16 vCPUs (AMD EPYC)."]}